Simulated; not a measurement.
{"formula": "Mn2BiTe", "space_group": "P-6m2", "property": "magnetic ground state among collinear orders", "method": {"name": "r²SCAN", "program": "dft", "known_error": "On metals of V to Ni other than oxides and halides in our tests, it told rightly whether a magnet has a net moment or is an antiferromagnet in 82 of 96, made strong magnets' net moments 14% too large on average, and gave moments to 13 of 22 that have no magnetic order. Its competing phases and elements may have used any of our builds. Put on one zero, their energies agreed within 0.13 meV per atom in nine of ten, but about one magnetic run in fifty ended in another state."}, "notes": ["The moments are spins alone, and a site's is that within a sphere whose radius is about 0.4 of its atom's shortest bond.", "The values with spin–orbit coupling rest on a further run, with no atom moved and the spins started along c. All the others leave it out.", "Plain r²SCAN's moments in the antiferromagnetic metals that we tested were about right where the measured ones are large, but 1 to 2 μB too high where those are about 2 μB or less. Plain r²SCAN also gives moments, small or large, to many metals that have no magnetic order.", "r²SCAN's large moments on Mn made several metals' volumes over 5% too large in our tests."], "caution": "Some of these results are doubtful; see the notes after them.", "values": {"magnetic_order": "antiferromagnetic", "kind_of_order_is_decided_in_this_method": true, "net_moment_μB_per_formula_unit": 0.0, "site_moments_μB": {"Mn": [4.27, -4.27], "Bi": [0.2, -0.2]}, "with_spin_orbit": {"sizes_of_spin_moments_μB": {"Mn": 4.28, "Bi": 0.17}}, "without_it_on_the_same_k_points": {"sizes_of_spin_moments_μB": {"Mn": 4.27, "Bi": 0.2}}, "list_of_orders": [{"order": "the ground state's order (spins opposed in all of the Mn–Mn pairs at 3.31 Å, none at 3.52 Å, none at 4.07 Å and all at 5.25 Å)", "energy_meV_per_magnetic_atom": -42}, {"order": "parallel spins", "energy_meV_per_magnetic_atom": 0}, {"order": "spins opposed in all of the Mn–Mn pairs at 3.31 Å, all at 3.52 Å, 2/3 at 4.07 Å and 1/3 at 5.25 Å", "energy_meV_per_magnetic_atom": 34}, {"order": "spins opposed in none of the Mn–Mn pairs at 3.31 Å, none at 3.52 Å, 2/3 at 4.07 Å and 2/3 at 5.25 Å", "energy_meV_per_magnetic_atom": 54}]}, "structure": {"cell": {"a": 4.073, "c": 6.833}, "sites": [["Mn", "2g", 0, 0, 0.2576], ["Bi", "1c", "1/3", "2/3", 0], ["Te", "1f", "2/3", "1/3", 0.5]], "relaxed_in": "r²SCAN", "starting_structure": "a guess, made by putting other elements into a known structure and scaling its cell"}, "ground_state": {"method": "r²SCAN", "program": "dft", "energy_above_hull_meV_per_atom": 99}, "notes_on_the_results": {"notes": ["By their coarse meshes of k-points, the list's energies can be several meV off.", "Spins are opposed in all of the Mn–Mn pairs at 3.31 Å and in none at 3.52 Å. The spins form (001) layers 3.3 to 3.5 Å apart, two up and two down.", "This is the lowest state found from 20 collinear starts. The list's distances and energies, per Mn, are from rougher runs with fewer k-points, on one structure close to the final one. With the two compared states relaxed and with the full k-points, this state lies 14.1 meV per Mn below parallel spins. The list leaves out further states, from +77 up."]}}